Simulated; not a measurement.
{"series": "The 180° wall on (21-30), an IDB* with a kink every 2½ cells, whose step moves those kinks, in bulk AgI that is strained across its polar axis", "what_changes": "the biaxial strain", "about": "These values are gathered from the members' own records, and the series may have further members that aren't given here. A pair of members is compared in the methods that have both. The methods disagree on it if two put it in opposite orders, each by more than any stated margin, and it's otherwise too close to tell if one is within that margin. Signs are counted likewise. A percentage is null where the mean size is within the margin. Agreement between methods doesn't show that they're right.", "quantities": [{"quantity": "the wall's energy, in mJ/m²", "methods_and_checks": ["Plane-wave PAW DFT at 0 K in the DFT code. r²SCAN+rVV10, r²SCAN and PBEsol each have their own structures, and the LDA and HSE06 are single points on the first's, scaled to their own lattices. No directly measured wall energy was found to check these against."], "members": [{"member": "0%", "note": "The values are those of the plain join, though the search found a lower structure in at least one functional.", "r²SCAN+rVV10": 12.9, "r²SCAN": 26.2, "PBEsol": 27.8, "LDA": 22.1, "HSE06": 64.8}, {"member": "+3%", "note": "The functionals' separate relaxations may have ended in unlike forms of the wall, so part of their spread may come from the search.", "r²SCAN+rVV10": 15.3, "r²SCAN": 29.1, "PBEsol": 33.8, "LDA": 29.1, "HSE06": 75.2}], "agreement": {"margin": 2.0, "all methods": {"on_each_member's_sign": {"agree": 2, "disagree": 0}, "on_each_pair's_order": {"agree": 1, "disagree": 0}}, "r²SCAN against r²SCAN+rVV10": {"on_each_member's_sign": {"agree": 2, "disagree": 0}, "on_each_pair's_order": {"agree": 1, "disagree": 0}, "mean_difference": 13.6, "mean_absolute_difference_as_percent_of_the_mean_size": 96.1, "mean_absolute_difference_in_changes_between_members_as_percent_of_their_mean_size": 20.8}, "PBEsol against r²SCAN+rVV10": {"on_each_member's_sign": {"agree": 2, "disagree": 0}, "on_each_pair's_order": {"agree": 1, "disagree": 0}, "mean_difference": 16.7, "mean_absolute_difference_as_percent_of_the_mean_size": 118.4, "mean_absolute_difference_in_changes_between_members_as_percent_of_their_mean_size": 150.0}, "LDA against r²SCAN+rVV10": {"on_each_member's_sign": {"agree": 2, "disagree": 0}, "on_each_pair's_order": {"agree": 1, "disagree": 0}, "mean_difference": 11.5, "mean_absolute_difference_as_percent_of_the_mean_size": 81.6, "mean_absolute_difference_in_changes_between_members_as_percent_of_their_mean_size": 191.7}, "HSE06 against r²SCAN+rVV10": {"on_each_member's_sign": {"agree": 2, "disagree": 0}, "on_each_pair's_order": {"agree": 1, "disagree": 0}, "mean_difference": 55.9, "mean_absolute_difference_as_percent_of_the_mean_size": 396.5, "mean_absolute_difference_in_changes_between_members_as_percent_of_their_mean_size": 333.3}}}, {"quantity": "the barrier to one step of the whole wall, in mJ/m²", "methods_and_checks": ["Plane-wave PAW DFT at 0 K in the DFT code. r²SCAN+rVV10, r²SCAN and PBEsol each have their own structures, and the LDA and HSE06 are single points on the first's, scaled to their own lattices. These barriers are for a periodic cell, and none has been checked against a measurement. In AlN eight defects' effects on one changed by 100% of their mean size, on average, in a cell of twice the area."], "members": [{"member": "0%", "note": "The values are those of the plain join, though the search found a lower structure in at least one functional. In r²SCAN+rVV10: The band passes a form that lies at least 45 meV below both its ends (24% of its height), which the values leave out. In r²SCAN: The band passes a form that lies at least 19 meV below both its ends (13% of its height), which the values leave out. In PBEsol: The band passes a form that lies at least 29 meV below both its ends (15% of its height), which the values leave out. A barrier is its band's top over that join, and the images can step over a well. ", "r²SCAN+rVV10": 24.5, "r²SCAN": 21.5, "PBEsol": 29.1, "LDA": 37.2, "HSE06": 16.4}, {"member": "+3%", "note": "The functionals' separate relaxations may have ended in unlike forms of the wall, so part of their spread may come from the search.", "r²SCAN+rVV10": 16.9, "r²SCAN": 12.2, "PBEsol": 19.8, "LDA": 27.6, "HSE06": 9.2}], "agreement": {"margin": 2.0, "all methods": {"on_each_member's_sign": {"agree": 2, "disagree": 0}, "on_each_pair's_order": {"agree": 1, "disagree": 0}}, "r²SCAN against r²SCAN+rVV10": {"on_each_member's_sign": {"agree": 2, "disagree": 0}, "on_each_pair's_order": {"agree": 1, "disagree": 0}, "mean_difference": -3.85, "mean_absolute_difference_as_percent_of_the_mean_size": 18.6, "mean_absolute_difference_in_changes_between_members_as_percent_of_their_mean_size": 22.4}, "PBEsol against r²SCAN+rVV10": {"on_each_member's_sign": {"agree": 2, "disagree": 0}, "on_each_pair's_order": {"agree": 1, "disagree": 0}, "mean_difference": 3.75, "mean_absolute_difference_as_percent_of_the_mean_size": 18.1, "mean_absolute_difference_in_changes_between_members_as_percent_of_their_mean_size": 22.4}, "LDA against r²SCAN+rVV10": {"on_each_member's_sign": {"agree": 2, "disagree": 0}, "on_each_pair's_order": {"agree": 1, "disagree": 0}, "mean_difference": 11.7, "mean_absolute_difference_as_percent_of_the_mean_size": 56.5, "mean_absolute_difference_in_changes_between_members_as_percent_of_their_mean_size": 26.3}, "HSE06 against r²SCAN+rVV10": {"on_each_member's_sign": {"agree": 2, "disagree": 0}, "on_each_pair's_order": {"agree": 1, "disagree": 0}, "mean_difference": -7.9, "mean_absolute_difference_as_percent_of_the_mean_size": 38.2, "mean_absolute_difference_in_changes_between_members_as_percent_of_their_mean_size": 5.3}}}]}